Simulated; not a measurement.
{"formula": "BaAuIn2Ga", "space_group": "I4mm", "property": "Bader charges", "method": {"name": "r²SCAN, with Bader's analysis of the density", "program": "our DFT code", "known_error": "In our tests on over 100 crystals, our DFT code's and VASP's mean charges of an element differed by 0.01 e in the median, and by about 0.3 e at most, in perchlorates, where our DFT code's match a calculation with all the electrons."}, "notes": ["A Bader charge is not an oxidation state: in a salt it's usually smaller, and in an alloy it also counts how the atoms share the space.", "Our own script averages the atoms' charges, and gives any maximum of the density on a bond between two like atoms of a non-metal or metalloid to those atoms.", "Electrons between the atoms, as in an electride, count as an atom's unless the density has a maximum there.", "The values leave out spin–orbit coupling."], "structure": {"cell": {"a": 4.685, "c": 11.765}, "sites": [["Ba", "2a", 0, 0, 0], ["Au", "2a", 0, 0, 0.3856], ["In", "4b", 0, 0.5, 0.2485], ["Ga", "2a", 0, 0, 0.605]], "relaxed_in": "r²SCAN", "starting_structure": "a guess, made by putting other elements into another crystal's structure, and relaxing or resizing it with learned potentials"}, "values": {"mean_charges_e": {"Ba": 1.28, "Au": -1.13, "In": 0.09, "Ga": -0.33}, "mean_basin_volumes_Å3": {"Ba": 27.2, "Au": 29.3, "In": 24.9, "Ga": 22.9}}, "ground_state": {"method": "r²SCAN", "program": "our DFT code", "energy_above_hull_meV_per_atom": 0, "magnetic_order": "none"}, "run_times": {"this_property": ["Our DFT code, r²SCAN single point with Bader charges (5 atoms, 864 k-points): 20 s on 4 vCPUs (AMD EPYC)."]}}